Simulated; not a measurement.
{"material": "amorphous Si₅₀La₃₈Al₇Ti₅ oxide", "family": "silicate, aluminate and oxynitride glasses", "design": {"Al": 7, "Mg": 0, "Sr": 0, "La": 38, "Y": 0, "Sc": 0, "Ta": 0, "Ti": 5, "nitrogen": 0}, "nominal_atomic_percent": {"Si": 18.02, "La": 13.69, "Al": 2.52, "Ti": 1.8, "O": 63.96}, "method": "One small cell of this glass, which a learned potential quenched from the melt. r²SCAN in the DFT code relaxed the atoms without spin, in a cell whose volume the potential had set, and HSE06 was run on the result. A gap lies between a cell's highest filled and lowest empty levels at Γ, so tail and defect states count. The formation energy is from the elements' crystals and O₂ and N₂ molecules, with no correction. The quench is many orders of magnitude faster than any real melt's, and the glass has no hydrogen or pores, so a deposited film may be denser or lighter. This composition may crystallise or unmix when it is really melted.", "check_against_measurements": "None of these values has been checked against measurements.", "atoms_in_the_cell": {"Al": 2, "La": 12, "O": 53, "Si": 15, "Ti": 1}, "shows_crystalline_order": false, "formation_energy_ev_per_atom": -3.279, "r2scan_gap_ev": 3.882, "hse06_gap_ev": 5.255, "relaxation": {"converged": true, "steps": 7, "energy_change_ev": -0.126, "largest_force_left_ev_per_angstrom": 0.041}, "structure_from_the_learned_potential": {"cubic_cell_side_angstrom": 10.702, "positions_angstrom": {"Al": [[5.951, 0.26, 3.78], [10.361, 5.21, 7.668]], "La": [[3.081, 8.267, 4.634], [0.1, 0.44, 3.629], [2.749, 3.702, 3.831], [10.364, 7.637, 10.607], [9.717, 3.698, 1.682], [5.431, 3.447, 10.401], [5.822, 3.336, 6.204], [5.146, 10.017, 0.125], [10.214, 8.908, 7.063], [6.567, 6.929, 7.148], [2.958, 0.701, 8.379], [3.089, 6.355, 0.898]], "O": [[5.628, 9.205, 3.545], [5.014, 6.848, 5.359], [5.593, 5.798, 0.359], [7.447, 2.783, 0.85], [3.978, 1.83, 6.601], [3.139, 4.435, 6.063], [8.831, 3.893, 3.758], [3.886, 9.233, 8.989], [9.587, 0.313, 5.822], [2.743, 0.492, 0.81], [10.398, 8.879, 4.493], [4.48, 1.147, 4.119], [6.607, 7.629, 9.381], [0.687, 9.523, 0.928], [3.039, 7.179, 7.423], [9.122, 1.215, 2.017], [7.585, 0.262, 10.566], [6.838, 3.084, 8.586], [2.096, 9.96, 3.14], [9.161, 1.653, 9.067], [7.702, 0.011, 7.71], [1.26, 4.525, 8.151], [6.958, 0.704, 5.172], [8.175, 8.593, 3.117], [1.036, 2.195, 1.97], [6.469, 6.608, 3.251], [6.466, 0.612, 2.128], [2.001, 7.431, 9.834], [1.978, 1.658, 4.804], [10.156, 4.85, 5.981], [9.257, 4.196, 8.56], [0.812, 4.858, 0.138], [3.801, 6.233, 3.138], [3.18, 10.204, 5.932], [4.649, 1.305, 9.722], [9.54, 6.425, 4.003], [8.255, 2.399, 6.685], [5.214, 4.346, 4.179], [3.227, 4.691, 9.591], [1.804, 2.507, 10.053], [10.154, 6.88, 8.155], [0.807, 6.98, 2.076], [8.319, 6.419, 0.434], [1.431, 6.758, 4.727], [0.718, 4.676, 3.217], [5.104, 5.088, 7.7], [1.531, 9.365, 8.076], [3.44, 3.118, 1.388], [7.547, 5.203, 5.774], [9.481, 9.609, 9.256], [3.375, 8.73, 1.23], [8.252, 8.01, 5.746], [6.445, 8.168, 1.186]], "Si": [[2.143, 9.766, 1.525], [7.706, 1.235, 1.263], [6.637, 8.159, 2.81], [9.059, 8.026, 4.357], [8.933, 4.934, 4.958], [8.398, 2.895, 8.285], [6.802, 6.876, 0.107], [3.376, 0.979, 5.31], [8.498, 0.159, 9.183], [0.554, 6.264, 3.493], [2.626, 8.267, 8.596], [2.27, 2.08, 0.938], [1.669, 4.147, 9.693], [8.136, 0.795, 6.283], [5.17, 5.946, 4.006]], "Ti": [[3.281, 5.296, 7.569]]}}, "structure_relaxed_by_dft": {"cubic_cell_side_angstrom": 10.702, "positions_angstrom": {"Al": [[5.966, 0.245, 3.773], [10.367, 5.218, 7.684]], "La": [[3.13, 8.233, 4.653], [0.092, 0.398, 3.594], [2.727, 3.688, 3.842], [10.339, 7.695, 10.63], [9.737, 3.691, 1.681], [5.426, 3.486, 10.423], [5.798, 3.358, 6.248], [5.14, 10.019, 0.066], [10.201, 8.904, 7.042], [6.594, 6.949, 7.146], [2.914, 0.717, 8.36], [3.061, 6.335, 0.893]], "O": [[5.663, 9.184, 3.582], [5.022, 6.802, 5.354], [5.56, 5.844, 0.314], [7.468, 2.78, 0.825], [3.978, 1.807, 6.568], [3.185, 4.436, 6.127], [8.851, 3.86, 3.781], [3.86, 9.252, 8.984], [9.608, 0.339, 5.81], [2.782, 0.508, 0.856], [10.384, 8.872, 4.471], [4.471, 1.08, 4.106], [6.594, 7.7, 9.379], [0.694, 9.588, 0.96], [3.053, 7.208, 7.405], [9.126, 1.199, 1.999], [7.567, 0.264, 10.546], [6.817, 3.118, 8.605], [2.107, 9.942, 3.161], [9.144, 1.677, 9.069], [7.738, 0.009, 7.687], [1.256, 4.522, 8.18], [6.99, 0.701, 5.148], [8.183, 8.534, 3.084], [1.041, 2.194, 1.99], [6.441, 6.576, 3.226], [6.467, 0.62, 2.114], [2.008, 7.41, 9.814], [1.983, 1.641, 4.782], [10.174, 4.842, 5.997], [9.228, 4.223, 8.552], [0.859, 4.851, 0.168], [3.789, 6.176, 3.147], [3.126, 10.188, 5.941], [4.628, 1.299, 9.682], [9.547, 6.4, 4.019], [8.225, 2.411, 6.694], [5.215, 4.299, 4.176], [3.246, 4.646, 9.582], [1.791, 2.491, 10.069], [10.163, 6.89, 8.17], [0.764, 7.021, 2.079], [8.293, 6.454, 0.408], [1.43, 6.776, 4.732], [0.745, 4.705, 3.199], [5.127, 5.129, 7.761], [1.516, 9.358, 8.069], [3.428, 3.136, 1.397], [7.563, 5.189, 5.779], [9.482, 9.631, 9.264], [3.378, 8.724, 1.226], [8.261, 7.998, 5.74], [6.409, 8.186, 1.198]], "Si": [[2.165, 9.772, 1.545], [7.707, 1.24, 1.25], [6.628, 8.128, 2.81], [9.057, 8.003, 4.342], [8.949, 4.913, 4.975], [8.377, 2.917, 8.292], [6.779, 6.917, 0.094], [3.368, 0.941, 5.295], [8.501, 0.177, 9.177], [0.555, 6.286, 3.493], [2.609, 8.274, 8.588], [2.273, 2.084, 0.953], [1.682, 4.131, 9.704], [8.157, 0.816, 6.263], [5.166, 5.898, 4.001]], "Ti": [[3.312, 5.327, 7.596]]}}, "run_times": ["a learned potential's quench at 7 K/ps in LAMMPS, 4 melts to a run, 4 runs (397 to 402 atoms): 2,724 to 2,747 s each on 4 vCPUs (Intel Xeon).", "a learned potential's quench of 6 small cells in LAMMPS (78 atoms): 266 s on 4 vCPUs (AMD EPYC).", "r²SCAN relaxation, 6 runs (78 to 83 atoms): 50 to 157 s each on 16 vCPUs (Intel Xeon).", "r²SCAN single point, 6 runs (78 to 83 atoms): 9 to 21 s each on 16 vCPUs (Intel Xeon).", "HSE06 single point, 6 runs (78 to 83 atoms): 24 to 52 s each on 16 vCPUs (Intel Xeon)."]}